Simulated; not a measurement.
{"property": "how strain changes a point defect's energies", "host": "silicon", "formula": "Si", "defect": "C on a site of Si paired with Te on a site of Si", "symbol": "C_Si–Te_Si", "method": "Plane-wave PAW DFT, in a supercell of 256 sites with one k-point away from Γ, Gaussian smearing of 0.01 eV and no symmetry, at 0 K and without vibrations, dispersion or spin–orbit coupling. Each charge starts from its own lowest site, structure and spin, which a search of many sites, rebonded shapes and random moves had found in r²SCAN and HSE06, without strain and with an older build. HSE06 relaxed the atoms to 0.005 eV/Å without strain, and to 0.01 at each strain of the series. DD-r²SCAN and r²SCAN each moved the atoms again, without strain. Each method has its own lattice and elastic constants, and its cutoff's middle is 390 eV in HSE06, 450 eV in DD-r²SCAN and 450 eV in r²SCAN. DD-r²SCAN is a dielectric-dependent global hybrid on r²SCAN, whose 8.5% of exact exchange is the inverse of r²SCAN's optical permittivity. G₀W₀ gives only the slope of the host's gap, on r²SCAN's orbitals and lattice and among 6×6×6 k-points, and warned that its gap or screening isn't converged. Each relaxed cell was searched for lower electronic states, with an open shell's net spin held. A strained one starts from the unstrained structure and magnetic order, so another form may come lower under strain. Dipoles come from the stress less the perfect supercell's, averaged over the defect's own symmetry. Charged formation energies have Kumagai and Oba's correction, with r²SCAN's static permittivity and its slope in the strain. Their dipoles take the band edge's own slope, in place of the program's estimated offset.", "known_error": "Against measurements, and as a share of their mean size, HSE06 missed the volumes of 12 dopants in Si, Ge, GaAs and diamond by 20% on average, the pressure shifts of 16 levels in Si, Ge, GaAs and InP by 19%, and the traceless dipoles of 6 defects in Si and diamond by 26%, with every clear sign right. Most of those levels' shifts are largely the band's own. No other host was checked, and so no oxide or nitride.", "definitions": "Strain and stress are positive in tension. The conventional cell's a lies along x and its b in the plane of x and y, and tensors are listed as xx, yy, zz, yz, xz and xy. The elastic dipole is minus the formation energy's slope in the strain, with the atoms' chemical potentials fixed. The relaxation volume is that energy's slope in the pressure, where 1 Å³ is 6.24 meV/GPa. It's the crystal's change of volume at a fixed number of sites. An atom's listed neighbours are only its nearest, and may leave out bonds that are over about a tenth longer. A charged defect's values depend on where its electrons go, and have the Fermi level tied to the valence band's top unless they name the conduction band. Where a strain splits either edge, dipoles and slopes take its mean, while the series takes the highest valence state and the lowest conduction one. Under biaxial strain the crystal is a film on the named plane with a free face, and under uniaxial stress a bar along the named direction with free sides, both by linear elasticity. Slopes are for the printed orientation under each equivalent plane or direction. The series takes at each sign the one that lowers the energy most, as if the defect could turn. Each charge is oriented and turned by itself, so the difference of two charges' printed slopes needn't be a level's.", "notes": [], "host_crystal": {"space_group": "Fd-3m", "a_b_c_Å": {"HSE06": [5.439, 5.439, 5.439], "DD-r²SCAN": [5.438, 5.438, 5.438], "r²SCAN": [5.444, 5.444, 5.444]}, "volume_per_atom_Å3": {"HSE06": 20.11, "DD-r²SCAN": 20.1, "r²SCAN": 20.17}, "bulk_modulus_GPa": {"HSE06": 98, "DD-r²SCAN": 99, "r²SCAN": 97}, "elastic_constants_in_HSE06_GPa": {"C11": 169, "C12": 63, "C44": 81}, "band_gap_eV": {"HSE06": 1.14, "DD-r²SCAN": 1.13, "r²SCAN": 0.77}, "gap_under_pressure_meV_per_GPa": {"HSE06": -17.8, "DD-r²SCAN": -17.0, "r²SCAN": -17.7, "G₀W₀": -15.4}, "dipole_to_add_per_unit_charge_for_the_conduction_band_in_HSE06_eV": [-1.7, -1.7, -1.7, 0.0, 0.0, 0.0]}, "states": [{"charge": 1, "net_spin_μB": 1, "structure_in_HSE06": {"point_group_within_0.04_Å": "3m", "in_words": "One Te has 3 Si at 2.58 Å and 1 C at 2.96 Å, and lies on a site of Si, which in the perfect crystal has 4 neighbours at a mean 2.35 Å. One C has 3 Si at 1.92 Å, and lies 0.66 Å from a site of Si, which in the perfect crystal has 4 neighbours at a mean 2.35 Å. The host's other largest moves are Si by 0.32 Å, Si by 0.32 Å and Si by 0.32 Å. The largest moments, in μB, are 0.49 on C.", "nearest_atoms_Å": ["C -0.86 0.86 0.86", "Te 0.86 -0.86 -0.86", "Si 0.60 1.74 1.74", "Si -1.74 1.74 -0.60", "Si -1.74 -0.60 1.74", "Si -0.54 -2.39 -2.39", "Si 2.39 0.54 -2.39", "Si 2.39 -2.39 0.54"]}, "Bader_charges_and_volumes_in_HSE06": "Te -0.64 e and 33.8 Å³; C -2.17 e and 19.0 Å³", "elastic_dipole_eV": {"HSE06": [-3.7, -3.7, -3.7, 5.3, -5.3, -5.3], "DD-r²SCAN": [-3.3, -3.3, -3.3, 5.4, -5.4, -5.4], "r²SCAN": [-3.2, -3.2, -3.2, 5.3, -5.3, -5.3]}, "relaxation_volume_Å3": {"HSE06": -6.0, "DD-r²SCAN": -5.4, "r²SCAN": -5.3}, "relaxation_volume_with_the_Fermi_level_at_the_conduction_band_Å3": {"HSE06": -8.8, "DD-r²SCAN": -8.1, "r²SCAN": -8.1}, "slopes_of_the_formation_energy": {"meV_per_%_of_biaxial_strain": {"(0 0 1), (0 1 0), (1 0 0)": {"HSE06": 46, "DD-r²SCAN": 42, "r²SCAN": 41}}, "meV_per_%_of_strain_under_uniaxial_stress": {"[1 1 0], [1 0 1], [0 1 -1]": {"HSE06": 78, "DD-r²SCAN": 77, "r²SCAN": 75}, "[1 -1 0], [1 0 -1], [0 1 1]": {"HSE06": -35, "DD-r²SCAN": -38, "r²SCAN": -37}}}}, {"charge": 0, "net_spin_μB": 0, "structure_in_HSE06": {"point_group_within_0.04_Å": "3m", "in_words": "One C has 3 Si at 1.86 Å, and lies 0.74 Å from a site of Si, which in the perfect crystal has 4 neighbours at a mean 2.35 Å. One Te has 3 Si at 2.57 Å and 1 C at 3.07 Å, and lies on a site of Si, which in the perfect crystal has 4 neighbours at a mean 2.35 Å. The host's other largest moves are Si by 0.37 Å, Si by 0.37 Å and Si by 0.37 Å.", "nearest_atoms_Å": ["C -0.89 0.89 -0.89", "Te 0.89 -0.89 0.89", "Si -1.72 -0.56 -1.72", "Si 0.56 1.72 -1.72", "Si -1.72 1.72 0.56", "Si -0.51 -2.41 2.41", "Si 2.41 0.51 2.41", "Si 2.41 -2.41 -0.51"]}, "Bader_charges_and_volumes_in_HSE06": "C -2.52 e and 19.8 Å³; Te -0.61 e and 33.6 Å³", "elastic_dipole_eV": {"HSE06": [-4.6, -4.6, -4.6, -6.5, 6.5, -6.5], "DD-r²SCAN": [-4.4, -4.4, -4.4, -6.6, 6.6, -6.6], "r²SCAN": [-4.3, -4.3, -4.3, -6.4, 6.4, -6.4]}, "relaxation_volume_Å3": {"HSE06": -7.6, "DD-r²SCAN": -7.1, "r²SCAN": -7.0}, "slopes_of_the_formation_energy": {"meV_per_%_of_biaxial_strain": {"(0 0 1), (0 1 0), (1 0 0)": {"HSE06": 58, "DD-r²SCAN": 55, "r²SCAN": 54}}, "meV_per_%_of_strain_under_uniaxial_stress": {"[1 1 0], [1 0 -1], [0 1 1]": {"HSE06": 97, "DD-r²SCAN": 96, "r²SCAN": 94}, "[1 -1 0], [1 0 1], [0 1 -1]": {"HSE06": -42, "DD-r²SCAN": -44, "r²SCAN": -43}}}}], "levels": [{"transition": "(+1/0)", "above_the_valence_band_eV": {"HSE06": 0.51, "DD-r²SCAN": 0.5, "r²SCAN": 0.27}, "growth_of_its_distance_from_the_valence_band_meV_per_GPa": {"HSE06": -10, "DD-r²SCAN": -10, "r²SCAN": -11}, "growth_of_its_distance_from_the_conduction_band_meV_per_GPa": {"HSE06": -8, "DD-r²SCAN": -7, "r²SCAN": -7}}], "agreement_of_the_methods": "Each of the defect's volumes and slopes has 3 methods. Of the 11 that aren't close to zero, they agree on every sign, and their range is a median 8% of the largest size. They agree on the order of the charges' volumes.", "series_in_HSE06": {"hydrostatic_pressure": {"volume_change_%": [-1.5, 0.0, 1.5], "pressure_GPa": [1.52, 0.0, -1.42], "band_gap_eV": [1.109, 1.136, 1.162], "charge_+1": {"change_in_formation_energy_meV": [-57, 0, 52], "the_same_at_the_conduction_band_meV": [-84, 0, 78], "mean_distance_from_Te_to_its_3_nearest_Si_Å": [2.567, 2.577, 2.587], "mean_distance_from_C_to_its_3_nearest_Si_Å": [1.91, 1.919, 1.927]}, "charge_0": {"change_in_formation_energy_meV": [-73, 0, 66], "mean_distance_from_C_to_its_3_nearest_Si_Å": [1.855, 1.862, 1.868], "mean_distance_from_Te_to_its_3_nearest_Si_Å": [2.561, 2.571, 2.581]}, "(+1/0)_above_the_valence_band_eV": [0.49, 0.506, 0.521]}, "biaxial_strain_on_(0 0 1)_unless_another_is_named": {"strain_%": [-2.0, -1.0, 0.0, 1.0, 2.0], "stress_GPa": [-3.92, -1.9, 0.0, 1.8, 3.49], "volume_change_per_unit_strain": 1.26, "band_gap_eV": [0.89, 1.015, 1.136, 0.965, 0.799], "rise_of_the_valence_top_beyond_its_mean_slope_meV": [97, 46, 0, 86, 169], "what_spin–orbit_coupling_would_add_to_that_rise_meV": [0, 0, 0, -14, -16], "charge_+1": {"change_in_formation_energy_meV": [-23, -7, 0, 125, 235], "the_same_at_the_conduction_band_meV": [-269, -128, 0, -46, -102], "mean_distance_from_Te_to_its_3_nearest_Si_Å": [2.561, 2.569, 2.577, 2.586, 2.594], "mean_distance_from_C_to_its_3_nearest_Si_Å": [1.904, 1.911, 1.919, 1.926, 1.933]}, "charge_0": {"change_in_formation_energy_meV": [-155, -68, 0, 49, 82], "mean_distance_from_C_to_its_3_nearest_Si_Å": [1.851, 1.857, 1.862, 1.867, 1.873], "mean_distance_from_Te_to_its_3_nearest_Si_Å": [2.555, 2.563, 2.571, 2.579, 2.588]}, "(+1/0)_above_the_valence_band_eV": [0.374, 0.445, 0.506, 0.431, 0.353]}, "uniaxial_stress_along_[1 1 0]_unless_another_is_named": {"strain_%": [-1.0, 0.0, 1.0], "stress_GPa": [-1.76, 0.0, 1.7], "volume_change_per_unit_strain": 0.59, "band_gap_eV": [1.027, 1.136, 1.048], "rise_of_the_valence_top_beyond_its_mean_slope_meV": [74, 0, 40], "what_spin–orbit_coupling_would_add_to_that_rise_meV": [-13, 0, -5], "charge_+1": {"direction": ["[1 1 0]", null, "[1 -1 0]"], "change_in_formation_energy_meV": [-5, 0, 0], "the_same_at_the_conduction_band_meV": [-114, 0, -88], "mean_distance_from_Te_to_its_3_nearest_Si_Å": [2.571, 2.577, 2.579], "mean_distance_from_C_to_its_3_nearest_Si_Å": [1.913, 1.919, 1.92]}, "charge_0": {"direction": ["[1 1 0]", null, "[1 -1 0]"], "change_in_formation_energy_meV": [-99, 0, -48], "mean_distance_from_C_to_its_3_nearest_Si_Å": [1.858, 1.862, 1.863], "mean_distance_from_Te_to_its_3_nearest_Si_Å": [2.565, 2.571, 2.573]}, "(+1/0)_above_the_valence_band_eV": [0.412, 0.506, 0.457]}}, "run_times": ["HSE06 relaxation and search for lower states of the perfect supercell, in the DFT code (256 atoms): 30 s on one H200.", "HSE06 relaxation and search for lower states, in the DFT code, 2 runs (256 atoms): 48 to 50 s each on one H100.", "HSE06 relaxations and searches for lower states under strain of the perfect supercell, in the DFT code, 2 runs (256 atoms): 59 to 105 s each on one H100.", "HSE06 relaxations and searches for lower states under strain of the perfect supercell, in the DFT code, 2 runs (256 atoms): 61 to 65 s each on one H200.", "HSE06 relaxations and searches for lower states under strain, in the DFT code, 2 runs (256 atoms): 291 to 292 s each on one H100.", "DD-r²SCAN relaxation and search for lower states of the perfect supercell, in the DFT code (256 atoms): 47 s on one H200.", "DD-r²SCAN relaxation and search for lower states, in the DFT code, 2 runs (256 atoms): 54 to 64 s each on one H100.", "r²SCAN relaxation and search for lower states of the perfect supercell, in the DFT code (256 atoms): 158 s on 16 vCPUs (AMD EPYC).", "r²SCAN relaxation and search for lower states, in the DFT code, 2 runs (256 atoms): 325 to 464 s each on 16 vCPUs (AMD EPYC 9755)."]}